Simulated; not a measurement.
{"material": "amorphous Si₅₀Sr₄₁Ti₉ oxide", "family": "silicate, aluminate and oxynitride glasses", "design": {"Al": 0, "Mg": 0, "Sr": 41, "La": 0, "Y": 0, "Sc": 0, "Ta": 0, "Ti": 9, "nitrogen": 0}, "nominal_atomic_percent": {"Si": 19.3, "Sr": 15.83, "Ti": 3.48, "O": 61.39}, "method": "One small cell of this glass, which a learned potential quenched from the melt. r²SCAN in the DFT code relaxed the atoms without spin, in a cell whose volume the potential had set, and HSE06 was run on the result. A gap lies between a cell's highest filled and lowest empty levels at Γ, so tail and defect states count. The formation energy is from the elements' crystals and O₂ and N₂ molecules, with no correction. The quench is many orders of magnitude faster than any real melt's, and the glass has no hydrogen or pores, so a deposited film may be denser or lighter. This composition may crystallise or unmix when it is really melted.", "check_against_measurements": "None of these values has been checked against measurements.", "atoms_in_the_cell": {"O": 48, "Si": 15, "Sr": 12, "Ti": 3}, "shows_crystalline_order": false, "formation_energy_ev_per_atom": -3.132, "r2scan_gap_ev": 2.555, "hse06_gap_ev": 3.879, "relaxation": {"converged": true, "steps": 10, "energy_change_ev": -0.157, "largest_force_left_ev_per_angstrom": 0.057}, "structure_from_the_learned_potential": {"cubic_cell_side_angstrom": 10.502, "positions_angstrom": {"O": [[1.679, 3.933, 1.354], [4.771, 7.157, 8.515], [0.281, 4.857, 7.282], [2.907, 6.92, 10.414], [4.371, 3.219, 9.267], [0.248, 7.511, 7.706], [8.772, 6.328, 6.329], [3.674, 5.456, 1.968], [4.996, 10.099, 6.935], [2.589, 6.315, 7.499], [0.872, 2.441, 9.568], [2.547, 8.783, 8.517], [4.443, 0.153, 2.201], [4.192, 2.086, 5.622], [6.526, 10.451, 4.774], [10.115, 2.363, 6.631], [7.427, 4.012, 5.544], [8.693, 9.027, 10.179], [6.265, 6.157, 6.611], [3.117, 3.565, 3.733], [4.192, 4.673, 5.978], [1.647, 10.014, 3.507], [8.192, 8.049, 2.177], [7.622, 0.044, 1.636], [3.886, 0.938, 10.282], [7.562, 9.288, 6.944], [3.878, 7.932, 2.314], [0.712, 7.995, 5.127], [3.568, 7.621, 5.678], [4.214, 2.984, 1.47], [2.0, 3.319, 6.262], [2.16, 9.875, 0.924], [7.254, 5.712, 0.13], [6.307, 1.933, 0.283], [0.8, 1.495, 1.925], [10.441, 4.114, 4.652], [1.904, 9.891, 6.119], [8.044, 3.715, 8.93], [7.578, 2.505, 2.57], [7.416, 6.282, 4.118], [9.657, 4.46, 0.522], [9.198, 6.092, 9.007], [4.494, 8.989, 10.384], [9.006, 1.824, 0.386], [7.113, 1.375, 6.938], [10.209, 9.608, 1.668], [9.915, 10.347, 4.842], [1.304, 6.891, 1.884]], "Si": [[8.612, 9.293, 1.264], [2.876, 6.892, 1.64], [6.498, 10.439, 6.45], [8.442, 4.876, 9.95], [3.352, 3.42, 5.367], [0.824, 9.625, 4.899], [1.059, 10.429, 2.032], [7.645, 1.642, 1.23], [3.806, 10.156, 0.84], [3.677, 7.975, 9.377], [3.067, 3.958, 2.141], [0.375, 3.654, 6.114], [7.433, 5.601, 5.565], [4.732, 2.319, 0.044], [9.869, 6.17, 7.513]], "Sr": [[7.15, 7.745, 8.708], [6.1, 3.451, 7.474], [5.453, 1.882, 3.51], [6.154, 6.659, 2.035], [0.497, 8.053, 10.19], [4.082, 9.507, 4.356], [2.227, 4.488, 9.099], [8.663, 1.98, 4.764], [9.987, 5.636, 2.837], [9.013, 1.428, 8.459], [3.143, 0.81, 7.709], [8.286, 8.59, 4.715]], "Ti": [[0.192, 2.766, 0.622], [1.883, 7.931, 6.743], [4.325, 6.398, 6.736]]}}, "structure_relaxed_by_dft": {"cubic_cell_side_angstrom": 10.502, "positions_angstrom": {"O": [[1.686, 3.896, 1.318], [4.768, 7.189, 8.518], [0.237, 4.781, 7.337], [2.922, 6.942, 10.44], [4.369, 3.27, 9.259], [0.279, 7.452, 7.672], [8.763, 6.298, 6.379], [3.635, 5.45, 2.001], [4.971, 10.189, 6.953], [2.606, 6.247, 7.452], [0.818, 2.455, 9.601], [2.531, 8.742, 8.501], [4.42, 0.178, 2.189], [4.233, 2.155, 5.655], [6.461, 10.427, 4.764], [10.229, 2.283, 6.609], [7.437, 3.996, 5.528], [8.692, 9.01, 10.167], [6.269, 6.129, 6.642], [3.084, 3.505, 3.707], [4.213, 4.762, 5.806], [1.648, 9.96, 3.488], [8.176, 8.052, 2.182], [7.619, 0.05, 1.602], [3.859, 1.001, 10.265], [7.494, 9.271, 6.925], [3.907, 7.902, 2.353], [0.797, 7.939, 5.12], [3.637, 7.679, 5.754], [4.255, 3.023, 1.461], [2.046, 3.387, 6.273], [2.14, 9.906, 0.914], [7.248, 5.718, 0.134], [6.309, 1.952, 0.241], [0.748, 1.485, 1.969], [10.452, 4.127, 4.685], [1.895, 9.863, 6.113], [8.065, 3.745, 8.921], [7.557, 2.5, 2.558], [7.433, 6.292, 4.153], [9.63, 4.461, 0.584], [9.244, 6.103, 9.058], [4.45, 9.048, 10.376], [9.001, 1.833, 0.373], [7.156, 1.373, 6.877], [10.201, 9.586, 1.649], [9.925, 10.281, 4.822], [1.294, 6.919, 1.89]], "Si": [[8.595, 9.288, 1.247], [2.873, 6.9, 1.672], [6.475, 10.451, 6.442], [8.448, 4.88, 9.98], [3.371, 3.461, 5.339], [0.835, 9.579, 4.888], [1.032, 10.42, 2.038], [7.632, 1.646, 1.214], [3.775, 10.227, 0.821], [3.681, 7.991, 9.393], [3.06, 3.937, 2.131], [0.411, 3.632, 6.128], [7.435, 5.58, 5.596], [4.741, 2.361, 0.026], [9.867, 6.119, 7.543]], "Sr": [[7.161, 7.736, 8.688], [6.112, 3.419, 7.453], [5.467, 1.895, 3.525], [6.178, 6.596, 2.061], [0.475, 8.04, 10.183], [4.086, 9.502, 4.313], [2.205, 4.481, 9.141], [8.717, 1.982, 4.757], [9.969, 5.694, 2.907], [9.015, 1.465, 8.449], [3.118, 0.827, 7.665], [8.231, 8.605, 4.72]], "Ti": [[0.162, 2.759, 0.66], [1.901, 7.887, 6.742], [4.34, 6.398, 6.732]]}}, "run_times": ["a learned potential's quench at 7 K/ps in LAMMPS, 4 melts to a run, 4 runs (399 atoms): 3,502 to 3,577 s each on 4 vCPUs (AMD EPYC).", "a learned potential's quench of 6 small cells in LAMMPS (80 atoms): 230 s on 4 vCPUs (AMD EPYC).", "r²SCAN relaxation, 6 runs (78 to 80 atoms): 44 to 105 s each on 16 vCPUs (AMD EPYC, Intel Xeon).", "r²SCAN single point, 6 runs (78 to 80 atoms): 7 to 32 s each on 16 vCPUs (AMD EPYC, Intel Xeon).", "HSE06 single point, 6 runs (78 to 80 atoms): 30 to 125 s each on 16 vCPUs (AMD EPYC, Intel Xeon)."]}